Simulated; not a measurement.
{"title": "Diffusion of S through MoSi₂, as an interstitial", "series": ["Light impurities in MoSi₂, between the sites", "S in silicides, between the sites"], "method": "Plane-wave PAW DFT in VASP 6.6.1, in a neutral periodic cell of the ideal crystal, of fixed size, with no spin–orbit coupling. The supercells have no spin, though PBEsol tested the guest's main structures for a moment. The learned potentials PET-OMat-S 1.0 and PET-MAD-S 1.6 proposed structures and shaped the optimiser's steps, and give none of the values. r²SCAN relaxed them with quicker settings: a coarse 2×2×2 k-mesh, a smearing of 0.2 eV, a cutoff of 400 eV, and softer PAW datasets, some with fewer semicore shells. Those also gave the guest's force constants, by central differences with the host held still. Its final energies are single points at 500 eV, with the recommended or harder datasets, on a 4×4×4 mesh in the coarse mesh's density (Harris's energy), extrapolated from a smearing of 0.1 eV to none. For those each structure was given any symmetry that it had within 0.1 Å, and stretched to those datasets' lattice, which was relaxed at 800 eV. r²SCAN+rVV10, PBEsol and RPBE gave single points at those structures on the coarse mesh, stretched to each one's own lattice (for r²SCAN+rVV10 only to first order, by the pressure), and take r²SCAN's correction for the mesh and its force constants. Each relaxed its own gases and elements.", "search": "Between them the potentials found 19 forms and tried 111 paths. r²SCAN's runs on those that could matter numbered 32 for single points, 2 for relaxations and 6 for searches for saddles. Each new saddle that converged was followed down to its ends. Twenty random cases were searched again, harder and from another seed but with the same potentials. They gave no path that was over 0.02 eV (1%) lower. The guest may push out a host atom that stays near, but the crystal has no other defect. In a real film, grain boundaries are often much faster than the lattice.", "definitions": "A migration barrier is the highest saddle of the lowest path found on which the guest can travel without end in those directions, over its lowest form. Directions are on the conventional cell's three axes. The diffusivity is a lone interstitial's, from harmonic transition-state theory for each hop found, summed over the crystal's network of them. It counts only the guest's own vibrations, and leaves out the host's, tunnelling, recrossing, expansion, melting and changes of phase. The theory fails where a barrier is under a few kT, and an error of 0.1 eV is 0.75 decades at 400 °C. The activation energy and D₀ are those of the tangent to ln D against 1/kT. The permeability is the interstitials' steady flux times a film's thickness, with 1 bar of each named gas on one side and no guest on the other. It assumes a dilute solution, surfaces in equilibrium with the gases, and that no compound of the guest forms, so under a reactive gas it's only a coefficient, to be scaled down to the guest's real activity. A relaxation volume is the defect's swelling of the crystal at a fixed shape: the rise in the cell's pressure times its volume, over the bulk modulus for an even scaling of the perfect crystal. A free crystal's can differ much where the crystal is anisotropic or its atoms shift under pressure, and a small one even in sign. The strain energy is roughly what the even swelling would release, and hasn't been taken off.", "known_errors": "We found no sound measurement for this sort of guest and host, so these values are unchecked. In tests, a still finer mesh moved barriers by up to 0.04 eV (3%) in eight cases, harder datasets at 600 eV by up to 0.01 eV (1%) in six, and a self-consistent density by as much in five. The fine mesh's own correction can be 0.2 eV (about 10%), so the path that the coarse one chose may not be quite the lowest. The cell's size wasn't tested. Relaxation volumes come from the coarse mesh, and were up to 12% off for five interstitials, and probably about 20% for copper's vacancy, though one doubtful test gave 50%. A hop that seemed to lie well under the highest had only one single point, which can miss its top.", "doubts": ["Some of these results are doubtful; see the notes after them."], "host": {"name": "MoSi₂", "structure": "tetragonal MoSi₂ type", "space_group": "I4/mmm (139)", "r²SCAN lattice constants, Å": [3.204, 3.204, 7.823], "r²SCAN bulk modulus, under a uniform stretch with no relaxation, GPa": 222, "supercell": "192 sites, about 15 Å or more from their images", "formation energy, eV per atom": {"r²SCAN": -0.46, "r²SCAN+rVV10": -0.49, "PBEsol": -0.6, "RPBE": -0.47}, "r²SCAN mean Bader charges, e": {"Mo": 0.13, "Si": -0.07}}, "traps": "In r²SCAN, the Mo vacancy binds this guest by 4.77 eV. In r²SCAN, the Si vacancy binds this guest by 7.25 eV. With vacancies in equilibrium, r²SCAN has at most about 10^-36 of the guests as interstitials at 400 °C. So a measured diffusivity would be that much lower, unless the guest moves faster with vacancies, which wasn't calculated. Such traps lower the effective diffusivity, but not the steady permeation by interstitials.", "values": {"migration barrier within the (0 0 1) plane, eV": {"static": {"r²SCAN": 1.07, "r²SCAN+rVV10": 1.11, "PBEsol": 1.04, "RPBE": 0.92}, "with zero-point energies": {"r²SCAN": 1.06, "r²SCAN+rVV10": 1.1, "PBEsol": 1.03, "RPBE": 0.91}}, "migration barrier in all three dimensions, eV": {"static": {"r²SCAN": 1.22, "r²SCAN+rVV10": 1.23, "PBEsol": 1.2, "RPBE": 1.17}, "with zero-point energies": {"r²SCAN": 1.18, "r²SCAN+rVV10": 1.2, "PBEsol": 1.16, "RPBE": 1.13}}, "agreement": "r²SCAN, r²SCAN+rVV10, PBEsol and RPBE put the lowest static barrier from 0.92 to 1.11 eV, a spread of 18% of r²SCAN's value.", "diffusivity in the fastest direction": {"direction, in r²SCAN at 400 °C": "within the (0 0 1) plane", "log₁₀ D, with D in m²/s": {"100 °C": {"r²SCAN": -21.3, "r²SCAN+rVV10": -21.8, "PBEsol": -20.8, "RPBE": -19.2}, "400 °C": {"r²SCAN": -14.9, "r²SCAN+rVV10": -15.1, "PBEsol": -14.6, "RPBE": -13.7}, "800 °C": {"r²SCAN": -11.9, "r²SCAN+rVV10": -12.1, "PBEsol": -11.7, "RPBE": -11.2}}, "activation energy at 400 °C, eV": {"r²SCAN": 1.06, "r²SCAN+rVV10": 1.1, "PBEsol": 1.03, "RPBE": 0.91}, "log₁₀ D₀ at 400 °C, with D₀ in m²/s": {"r²SCAN": -6.9, "r²SCAN+rVV10": -6.9, "PBEsol": -6.9, "RPBE": -6.9}}, "diffusivity in the slowest direction": {"direction, in r²SCAN at 400 °C": "along [0 0 1]", "log₁₀ D, with D in m²/s": {"100 °C": {"r²SCAN": -23.1, "r²SCAN+rVV10": -23.3, "PBEsol": -22.8, "RPBE": -22.4}, "400 °C": {"r²SCAN": -15.8, "r²SCAN+rVV10": -15.9, "PBEsol": -15.6, "RPBE": -15.4}, "800 °C": {"r²SCAN": -12.4, "r²SCAN+rVV10": -12.5, "PBEsol": -12.3, "RPBE": -12.2}}, "activation energy at 400 °C, eV": {"r²SCAN": 1.21, "r²SCAN+rVV10": 1.22, "PBEsol": 1.19, "RPBE": 1.16}, "log₁₀ D₀ at 400 °C, with D₀ in m²/s": {"r²SCAN": -6.7, "r²SCAN+rVV10": -6.7, "PBEsol": -6.7, "RPBE": -6.7}}, "log₁₀ of the permeability in the fastest direction, in atoms m⁻¹ s⁻¹": {"under S₂": {"100 °C": {"r²SCAN": -77.3, "r²SCAN+rVV10": -75.6, "PBEsol": -68.8, "RPBE": -73.8}, "400 °C": {"r²SCAN": -35.2, "r²SCAN+rVV10": -34.3, "PBEsol": -30.4, "RPBE": -33.2}, "800 °C": {"r²SCAN": -15.6, "r²SCAN+rVV10": -15.0, "PBEsol": -12.6, "RPBE": -14.4}}, "under H₂S and H₂": {"100 °C": {"r²SCAN": -85.2, "r²SCAN+rVV10": -83.5, "PBEsol": -78.7, "RPBE": -81.2}, "400 °C": {"r²SCAN": -38.5, "r²SCAN+rVV10": -37.6, "PBEsol": -34.9, "RPBE": -36.3}, "800 °C": {"r²SCAN": -16.7, "r²SCAN+rVV10": -16.2, "PBEsol": -14.5, "RPBE": -15.4}}}}, "the lowest form, in r²SCAN": {"form": "The guest lies 0.7 Å from the nearest site, which is one of Si. Site with no atom of its own within 0.7 Å: Si (0.7 Å from the guest). An atom of Si (2.1 Å from the guest) lies off the sites, or shares one.", "guest's nearest atoms' distances, Å": {"Si": [2.06, 2.35, 2.35], "Mo": [2.34, 2.34, 2.52]}, "guest's Bader charge, e": -1.44, "guest's Bader volume, Å³": 14.7, "quanta of the guest's vibrations, meV": [41, 47, 60], "relaxation volume, Å³": 19.1, "strain energy of the fixed cell, eV": 0.1, "atoms around the guest (x y z from it, Å)": "Si 0.00 2.04 -0.26; Mo 1.60 -0.93 1.43; Mo -1.60 -0.93 1.43; Si 1.71 -1.04 -1.23; Si -1.71 -1.04 -1.23; Mo 0.00 0.63 -2.44; Si 0.00 -2.69 0.15; Si 0.00 0.74 2.75; Mo 1.67 2.35 1.50; Mo -1.67 2.35 1.50; Si 1.96 2.32 -1.22; Si -1.96 2.32 -1.22; Si 3.24 0.65 0.19; Si -3.24 0.65 0.19"}, "the highest saddle for travel within the (0 0 1) plane, in r²SCAN": {"on a hop in which": "the guest moves 1.24 Å", "form": "The guest lies 1.45 Å from the nearest site, which is one of Si. Sites with no atom of their own within 0.7 Å: Si (1.4 Å from the guest), Si (1.4 Å from the guest). An atom of Si (2.0 Å from the guest) lies off the sites, or shares one. An atom of Si (2.0 Å from the guest) lies off the sites, or shares one.", "guest's nearest atoms' distances, Å": {"Si": [2.05, 2.05], "Mo": [2.13, 2.44, 2.44]}, "guest's Bader charge, e": -1.54, "guest's Bader volume, Å³": 15.0, "quanta of the guest's vibrations across the path, meV": [52, 75], "relaxation volume, Å³": 24.5, "strain energy of the fixed cell, eV": 0.16, "atoms around the guest (x y z from it, Å)": "Si -0.63 1.09 -1.61; Si -1.09 0.63 1.61; Mo 1.50 -1.50 0.00; Mo 1.12 2.17 -0.03; Mo -2.17 -1.12 0.03; Si 2.75 0.43 1.29; Si -0.43 -2.75 -1.29; Si -0.41 -2.77 1.29; Si 2.77 0.41 -1.29; Mo -2.18 2.18 0.00; Si 1.20 -1.20 -2.60; Si 1.20 -1.20 2.60"}, "the highest saddle for travel in all three dimensions, in r²SCAN": {"on a hop in which": "the guest moves 1.05 Å and an atom of Si moves 0.98 Å", "form": "The guest lies 1.61 Å from the nearest site, which is one of Si.", "guest's nearest atoms' distances, Å": {"Si": [2.16, 2.21, 2.21, 2.26], "Mo": [2.58, 2.58, 2.58, 2.71]}, "guest's Bader charge, e": -1.93, "guest's Bader volume, Å³": 16.6, "quanta of the guest's vibrations across the path, meV": [34, 36], "relaxation volume, Å³": 19.5, "strain energy of the fixed cell, eV": 0.1, "atoms around the guest (x y z from it, Å)": "Si 2.09 0.00 -0.52; Si -0.13 -2.10 0.67; Si -0.13 2.10 0.67; Si -2.19 0.00 -0.57; Mo -0.13 -1.71 -1.93; Mo -0.13 1.71 -1.93; Mo 1.59 0.00 2.04; Mo -1.81 0.00 2.02; Si 1.44 0.00 -3.18"}, "path": {"about": "These hops can be repeated without end, with any steps between forms that differ by under 0.35 Å, which are taken to have no barrier and aren't listed. Energies here are r²SCAN's with the quicker settings, which can be 0.1 eV or more off, over form A, which is the lowest. A form with no energy wasn't fully relaxed in DFT, and its shape may be a learned potential's.", "forms": {"A": {"energy, eV": 0.0, "form": "The guest lies 0.7 Å from the nearest site, which is one of Si. Site with no atom of its own within 0.7 Å: Si (0.7 Å from the guest). An atom of Si (2.1 Å from the guest) lies off the sites, or shares one.", "guest's nearest atoms' distances, Å": {"Si": [2.06, 2.35, 2.35], "Mo": [2.34, 2.34, 2.52]}}, "B": {"energy, eV": 0.21, "form": "The guest lies 1.66 Å from the nearest site, which is one of Si.", "guest's nearest atoms' distances, Å": {"Si": [2.12, 2.12, 2.57, 2.57, 2.66, 2.66], "Mo": [2.18, 2.18]}}, "C": {"energy, eV": null, "form": "The guest lies 1.56 Å from the nearest site, which is one of Si.", "guest's nearest atoms' distances, Å": {"Si": [2.07, 2.07, 2.68, 2.69], "Mo": [2.17, 2.17]}}}, "hops": [{"from": "A", "to": "B", "in which": "the guest moves 1.1 Å and an atom of Si moves 0.97 Å", "top, eV": 0.66}, {"from": "B", "to": "C", "in which": "the guest moves 1.11 Å", "top, eV": 0.9}, {"from": "C", "to": "C", "in which": "the guest moves 1.24 Å", "top, eV": 1.07}, {"from": "C", "to": "B", "in which": "the guest moves 1.11 Å", "top, eV": 0.9}, {"from": "B", "to": "A", "in which": "the guest moves 1.1 Å and an atom of Si moves 0.97 Å", "top, eV": 0.66}]}, "notes_on_the_results": {"doubts": ["Vacancies' energies converge slowly with the cell's size in MoSi₂ and WSi₂. "]}, "run_times": ["a perfect crystal, relaxed in r²SCAN in VASP, 4 runs (1 to 3 atoms): 74 to 603 s each on 32 vCPUs (AMD EPYC, Intel Xeon).", "a perfect crystal, relaxed in PBEsol in VASP, 3 runs (1 to 3 atoms): 35 to 330 s each on 32 vCPUs (AMD EPYC).", "a perfect crystal, relaxed in RPBE in VASP, 3 runs (1 to 3 atoms): 33 to 336 s each on 32 vCPUs (AMD EPYC, Intel Xeon).", "a perfect crystal, relaxed in r²SCAN+rVV10 in VASP, 3 runs (1 to 3 atoms): 50 to 656 s each on 32 vCPUs (AMD EPYC).", "a reference gas, relaxed in r²SCAN in VASP, with its vibrations, 3 runs (2 to 3 atoms): 197 to 384 s each on 16 vCPUs (AMD EPYC).", "a reference gas, relaxed in PBEsol in VASP, with its vibrations, 3 runs (2 to 3 atoms): 159 to 232 s each on 16 vCPUs (AMD EPYC).", "a reference gas, relaxed in RPBE in VASP, with its vibrations, 3 runs (2 to 3 atoms): 90 to 222 s each on 16 vCPUs (AMD EPYC, Intel Xeon).", "a reference gas, relaxed in r²SCAN+rVV10 in VASP, with its vibrations, 3 runs (2 to 3 atoms): 550 to 1,131 s each on 16 vCPUs (AMD EPYC, Intel Xeon).", "single points in r²SCAN and r²SCAN+rVV10 in VASP, with Bader charges by critic2, and r²SCAN's levels on the fine mesh, 6 runs (192 to 193 atoms): 5,905 to 15,295 s each on 32 vCPUs (AMD EPYC, Intel Xeon).", "a PBEsol single point in VASP, on the coarse mesh, 6 runs (192 to 193 atoms): 1,484 to 2,186 s each on 16 vCPUs (AMD EPYC, Intel Xeon).", "a RPBE single point in VASP, on the coarse mesh, 6 runs (192 to 193 atoms): 1,740 to 3,570 s each on 16 vCPUs (AMD EPYC, Intel Xeon).", "a search for forms and paths with the learned potential PET-OMat-S 1.0, which only proposes structures (193 atoms): 1,127 s on 8 vCPUs (AMD EPYC).", "a search for forms and paths with the learned potential PET-MAD-S 1.6, which only proposes structures (193 atoms): 1,279 s on 8 vCPUs (AMD EPYC).", "the choice of the next runs, with any further paths from the learned potential PET-OMat-S 1.0, 5 runs: 2 to 31 s each on 4 vCPUs (AMD EPYC, Intel Xeon).", "a r²SCAN single point in VASP, to screen a proposed structure, 32 runs (193 atoms): 1,122 to 4,384 s each on 16 vCPUs (AMD EPYC, Intel Xeon).", "a r²SCAN relaxation in VASP, with the guest's force constants, 2 runs (193 atoms): 5,831 to 6,796 s each on 32 vCPUs (AMD EPYC).", "a r²SCAN search for a saddle in VASP, with the guest's force constants and a descent to its ends, 6 runs (193 atoms): 15,297 to 26,488 s each on 32 vCPUs (AMD EPYC, Intel Xeon).", "PBEsol single points in VASP, with and without spin, 2 runs (193 atoms): 3,571 to 4,232 s each on 16 vCPUs (AMD EPYC)."]}